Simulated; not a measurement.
{"material": "amorphous Si₅₈Al₂₄Y₁₈ oxynitride with 6% N", "family": "silicate, aluminate and oxynitride glasses", "design": {"Al": 24, "Mg": 0, "Sr": 0, "La": 0, "Y": 18, "Sc": 0, "Ta": 0, "Ti": 0, "nitrogen": 6}, "nominal_atomic_percent": {"Si": 21.18, "Al": 8.77, "Y": 6.57, "O": 59.67, "N": 3.81}, "method": "One small cell of this glass, which a learned potential quenched from the melt. r²SCAN in the DFT code relaxed the atoms without spin, in a cell whose volume the potential had set, and HSE06 was run on the result. A gap lies between a cell's highest filled and lowest empty levels at Γ, so tail and defect states count. The formation energy is from the elements' crystals and O₂ and N₂ molecules, with no correction. The quench is many orders of magnitude faster than any real melt's, and the glass has no hydrogen or pores, so a deposited film may be denser or lighter. This composition may crystallise, unmix or lose nitrogen when it is really melted.", "check_against_measurements": "None of these values has been checked against measurements.", "atoms_in_the_cell": {"Al": 7, "N": 3, "O": 49, "Si": 17, "Y": 6}, "shows_crystalline_order": false, "formation_energy_ev_per_atom": -3.025, "r2scan_gap_ev": 4.618, "hse06_gap_ev": 5.605, "relaxation": {"converged": true, "steps": 10, "energy_change_ev": -0.125, "largest_force_left_ev_per_angstrom": 0.041}, "structure_from_the_learned_potential": {"cubic_cell_side_angstrom": 10.367, "positions_angstrom": {"Al": [[4.176, 7.666, 1.887], [1.901, 0.618, 4.149], [3.247, 7.893, 5.0], [9.394, 4.128, 5.973], [7.687, 6.225, 7.046], [3.318, 2.171, 1.62], [2.357, 2.695, 8.98]], "N": [[7.406, 1.732, 3.326], [4.436, 7.119, 9.277], [2.793, 8.513, 0.956]], "O": [[6.506, 0.662, 5.939], [2.98, 9.242, 8.864], [7.087, 6.482, 10.312], [0.21, 1.209, 3.619], [1.629, 6.851, 9.332], [3.206, 4.506, 5.164], [8.206, 9.598, 1.843], [6.418, 1.779, 8.333], [0.724, 0.352, 5.808], [0.639, 0.112, 0.357], [5.628, 8.545, 1.426], [6.544, 5.933, 3.737], [6.038, 0.633, 1.256], [2.419, 0.6, 2.268], [8.002, 7.318, 5.655], [9.634, 5.489, 9.756], [5.102, 2.856, 6.002], [4.715, 6.032, 1.263], [9.604, 10.032, 8.342], [8.827, 5.109, 4.669], [5.727, 4.5, 9.574], [1.977, 6.848, 5.564], [1.533, 4.104, 9.536], [4.09, 8.175, 6.556], [7.368, 2.905, 1.023], [3.432, 1.895, 10.243], [10.325, 3.528, 1.972], [8.784, 7.334, 3.105], [9.279, 2.406, 5.767], [4.917, 2.705, 2.323], [9.323, 7.782, 0.487], [0.701, 4.567, 6.215], [8.28, 4.597, 7.307], [2.698, 9.518, 4.716], [2.61, 3.648, 2.206], [6.001, 6.472, 7.261], [4.317, 0.773, 7.443], [1.214, 5.217, 3.694], [2.976, 3.135, 7.44], [1.328, 1.31, 8.519], [3.919, 7.15, 3.543], [8.486, 7.311, 8.268], [0.426, 8.987, 2.347], [8.635, 10.338, 5.029], [6.05, 9.033, 8.152], [9.34, 1.86, 9.833], [6.354, 9.7, 3.696], [1.205, 5.705, 1.21], [2.832, 1.869, 5.011]], "Si": [[6.567, 9.637, 2.083], [9.319, 8.354, 1.998], [2.89, 7.844, 9.704], [1.619, 9.676, 1.423], [5.612, 1.608, 6.932], [8.608, 6.783, 9.812], [0.002, 0.723, 9.274], [1.692, 5.324, 5.227], [7.173, 0.546, 4.447], [3.447, 3.046, 5.937], [5.483, 5.969, 10.137], [5.105, 7.706, 7.759], [8.002, 6.407, 4.237], [9.872, 1.095, 5.102], [0.93, 5.503, 9.99], [1.193, 4.471, 2.278], [6.408, 2.117, 2.037]], "Y": [[2.462, 10.15, 6.949], [4.876, 0.153, 9.499], [8.06, 9.255, 7.121], [9.308, 1.769, 1.762], [7.6, 3.425, 9.235], [4.695, 5.013, 3.29]]}}, "structure_relaxed_by_dft": {"cubic_cell_side_angstrom": 10.367, "positions_angstrom": {"Al": [[4.21, 7.651, 1.876], [1.872, 0.596, 4.151], [3.297, 7.879, 4.996], [9.42, 4.109, 5.965], [7.708, 6.221, 7.038], [3.271, 2.188, 1.608], [2.346, 2.708, 8.963]], "N": [[7.342, 1.776, 3.367], [4.446, 7.132, 9.271], [2.839, 8.533, 0.933]], "O": [[6.491, 0.609, 5.976], [2.943, 9.229, 8.827], [7.097, 6.408, 10.253], [0.196, 1.257, 3.627], [1.646, 6.845, 9.318], [3.241, 4.457, 5.122], [8.212, 9.632, 1.892], [6.447, 1.783, 8.322], [0.701, 0.267, 5.772], [0.684, 0.11, 0.314], [5.685, 8.506, 1.451], [6.576, 5.894, 3.751], [5.998, 0.613, 1.286], [2.398, 0.595, 2.281], [8.024, 7.292, 5.636], [9.644, 5.522, 9.755], [5.103, 2.799, 5.989], [4.727, 6.017, 1.243], [9.549, 10.094, 8.365], [8.878, 5.078, 4.633], [5.656, 4.467, 9.542], [2.083, 6.811, 5.636], [1.507, 4.095, 9.563], [4.143, 8.231, 6.548], [7.312, 2.873, 1.012], [3.395, 1.867, 10.241], [10.23, 3.669, 2.028], [8.786, 7.322, 3.077], [9.289, 2.374, 5.814], [4.873, 2.718, 2.317], [9.287, 7.831, 0.468], [0.735, 4.531, 6.187], [8.292, 4.592, 7.298], [2.717, 9.497, 4.688], [2.524, 3.63, 2.195], [6.028, 6.484, 7.262], [4.31, 0.775, 7.502], [1.252, 5.3, 3.697], [3.017, 3.17, 7.454], [1.3, 1.336, 8.47], [3.951, 7.13, 3.53], [8.497, 7.323, 8.256], [0.437, 8.982, 2.32], [8.613, 10.338, 5.001], [6.066, 9.034, 8.193], [9.373, 1.914, 9.873], [6.326, 9.701, 3.714], [1.229, 5.747, 1.205], [2.795, 1.81, 5.1]], "Si": [[6.572, 9.634, 2.106], [9.313, 8.376, 1.992], [2.896, 7.841, 9.683], [1.636, 9.682, 1.397], [5.604, 1.584, 6.955], [8.605, 6.799, 9.801], [10.366, 0.771, 9.277], [1.739, 5.314, 5.232], [7.139, 0.552, 4.465], [3.454, 3.029, 5.947], [5.468, 5.942, 10.107], [5.129, 7.716, 7.75], [8.045, 6.378, 4.223], [9.864, 1.078, 5.105], [0.937, 5.513, 9.993], [1.166, 4.534, 2.292], [6.358, 2.106, 2.051]], "Y": [[2.478, 10.15, 6.909], [4.806, 0.103, 9.531], [8.062, 9.261, 7.134], [9.283, 1.888, 1.792], [7.568, 3.442, 9.23], [4.744, 5.001, 3.283]]}}, "run_times": ["a learned potential's quench at 7 K/ps in LAMMPS, 4 melts to a run, 4 runs (397 to 402 atoms): 4,144 to 4,411 s each on 4 vCPUs (AMD EPYC).", "a learned potential's quench of 6 small cells in LAMMPS (82 atoms): 266 s on 4 vCPUs (AMD EPYC).", "r²SCAN relaxation, 6 runs (77 to 82 atoms): 25 to 82 s each on 16 vCPUs (AMD EPYC, Intel Xeon).", "r²SCAN single point, 6 runs (77 to 82 atoms): 6 to 16 s each on 16 vCPUs (AMD EPYC, Intel Xeon).", "HSE06 single point, 6 runs (77 to 82 atoms): 13 to 32 s each on 16 vCPUs (AMD EPYC, Intel Xeon)."]}